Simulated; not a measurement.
{"property": "ideal strength in uniaxial strain", "host": "CdTe", "host_structure": "zinc-blende", "load": "uniaxial strain normal to (1 0 0)", "series": ["Ideal strengths of zinc-blende CdTe", "The ideal strength of zinc-blende crystals in uniaxial strain normal to (1 0 0)"], "definition": "The crystal is stretched along z, the normal to (1 0 0), with that plane's lattice held, as in a film on a rigid substrate. Its atoms relax, and its planes may slide. The x axis is along [0 1 0]. The ideal strength is the first peak of the true stress against the engineering strain, along a path that keeps the cell's periodicity and the symmetry that the load leaves. It is an upper bound for a crystal with no defects, and real ones usually fail far below it.", "method": "r²SCAN, PBEsol and RPBE each relaxed the crystal and followed its own path, in VASP 6.6.1 (a patched build), in a cell of 2 atoms with 3,456 k-points and Gaussian smearing of 0.1 eV. All values are from plane waves to 600 eV and the PAW datasets Cd_GW and Te (but Te_GW in HSE06). Stresses were corrected for the basis's Pulay stress. An optimiser of ours relaxed whatever the load's symmetry leaves free, until what was left should change the stress by about 1% or 0.02 GPa, though a point, even the peak, can be some 6% high where the crystal is about to give way. A fall of under 2% or 0.03 GPa isn't counted as a peak. The peak is the highest calculated point, so its strain can be off by half a step, and its stress can be about 2% low. HSE06 is a single point at r²SCAN's peak, on 108 k-points. Its stress is the slope of its energy along that path, with r²SCAN's change to the finer mesh added, so it only estimates its own peak. The runs had no spin, and at the highest stress a start from parallel moments found no lower state. r²SCAN's path was tested near its highest stress, and further back if it was unstable there. The test took the phonons by finite displacements (Phonopy), at the 16 wavevectors of a supercell of 32 atoms with 27 k-points, and long waves in every direction from the elastic constants under that stress. It misses instabilities at other wavevectors, and any that has healed by that strain. Wavevectors are in the conventional cell's reciprocal vectors. A long wave's stiffness isn't given where a phonon at Γ is imaginary. Gaps are those on the k-mesh. There is no spin–orbit coupling, zero-point motion or temperature.", "known_errors": "Values of this sort haven't been checked against measurements. In a sample of cases, a finer k-mesh with less smearing moved most peaks by under 1%, but several metals' by up to 7%. Where a curve pauses, the mesh can also decide whether that pause counts as the first peak, and so change the value severalfold. Single points in a second code, our DFT code, on the same structures gave most peak stresses within 2%, and all over 1 GPa within 6%. Where PBEsol's peak was estimated in the same way as HSE06's, as a test, it missed that functional's own by 1% at the median, but by over 10% in a few cases.", "peak_stress_GPa": {"r2SCAN": 11.8, "PBEsol": 11.6, "RPBE": 8.76, "HSE06": 12.0}, "agreement": "The methods span 3.24 GPa, or 29% of their mean size.", "strain_at_the_peak_percent": {"r2SCAN": 48.0, "PBEsol": 48.0, "RPBE": 45.0}, "how_the_path_ends": {"r2SCAN, PBEsol and RPBE": "The stress passes through a smooth peak."}, "earlier_instability": "In r²SCAN the path becomes unstable at about 26.0% strain and 9.44 GPa, which is 80% of its highest stress, by a soft phonon at q = (0, 1, 0). Beyond that the crystal would leave this path. It may fail there, or turn into a less symmetric form that carries more, which wasn't followed.", "peak_stress_over_modulus_under_this_load_r2SCAN": 0.228, "unstrained_crystal": {"space_group": "F-43m (216)", "conventional_cell_to_which_the_indices_refer": {"r2SCAN": {"a_ang": 6.554}, "PBEsol": {"a_ang": 6.489}, "RPBE": {"a_ang": 6.717}}, "modulus_under_this_load_from_the_elastic_constants_r2SCAN_GPa": 52, "the_same_from_a_parabola_through_the_path's_first_three_points_r2SCAN_GPa": 52, "structure_r2SCAN": {"cell_ang": [[3.277, 3.277, 0.0], [0.0, 3.277, 3.277], [3.277, 0.0, 3.277]], "atoms_ang": ["Cd 0.000 0.000 0.000", "Te 1.638 1.638 1.638"]}}, "path_r2SCAN": {"columns": ["strain_percent", "stress_GPa", "energy_meV_per_atom", "volume_change_percent", "the_Cd–Te_bond_that_stretches_most_ang", "gap_eV"], "rows": ["0.0 | 0.0 | 0.0 | 0.0 | 2.838 | 1.16", "1.2 | 0.61 | 0.8 | 1.2 | 2.849 | 1.11", "3.0 | 1.5 | 5.0 | 3.0 | 2.866 | 1.03", "6.0 | 2.89 | 19.4 | 6.0 | 2.896 | 0.9", "9.0 | 4.17 | 42.7 | 9.0 | 2.925 | 0.76", "12.0 | 5.34 | 74.1 | 12.0 | 2.956 | 0.62", "15.0 | 6.41 | 112.8 | 15.0 | 2.986 | 0.47", "18.0 | 7.38 | 158.3 | 18.0 | 3.018 | 0.32", "21.0 | 8.24 | 209.7 | 21.0 | 3.049 | 0.18", "24.0 | 8.99 | 266.5 | 24.0 | 3.082 | 0.0", "27.0 | 9.66 | 327.9 | 27.0 | 3.114 | 0.0", "30.0 | 10.2 | 393.4 | 30.0 | 3.147 | 0.0", "33.0 | 10.7 | 462.4 | 33.0 | 3.181 | 0.0", "36.0 | 11.1 | 534.1 | 36.0 | 3.215 | 0.0", "39.0 | 11.4 | 608.2 | 39.0 | 3.249 | 0.0", "42.0 | 11.6 | 683.9 | 42.0 | 3.283 | 0.0", "45.0 | 11.8 | 760.9 | 45.0 | 3.319 | 0.0", "48.0 | 11.8 | 838.6 | 48.0 | 3.354 | 0.0", "51.0 | 11.8 | 916.4 | 51.0 | 3.39 | 0.0", "54.0 | 11.7 | 994.0 | 54.0 | 3.426 | 0.0", "57.0 | 11.6 | 1070.7 | 57.0 | 3.462 | 0.0"]}, "tests_of_stability_r2SCAN": {"columns": ["strain_percent", "lowest_phonon", "stiffness_of_the_softest_long_wave_GPa"], "rows": ["24.0 | 0.88 THz at q = (0, 1, 0) | 4.1", "27.0 | 0.60i THz at q = (0, 1, 0) | 0.3", "30.0 | 1.29i THz at q = (0, 1, 0) | -4.0", "33.0 | 1.73i THz at q = (0, 1, 0) | –", "39.0 | 2.34i THz at q = (0, 1, 0) | –"]}, "path_PBEsol_strain_percent_and_stress_GPa": "0.0 0.0; 1.2 0.63; 3.0 1.53; 6.0 2.94; 9.0 4.23; 12.0 5.4; 15.0 6.46; 18.0 7.41; 21.0 8.25; 24.0 8.98; 27.0 9.62; 30.0 10.2; 33.0 10.6; 36.0 11.0; 39.0 11.2; 42.0 11.4; 45.0 11.5; 48.0 11.6; 51.0 11.5; 54.0 11.4; 57.0 11.2", "path_RPBE_strain_percent_and_stress_GPa": "0.0 0.0; 1.2 0.49; 3.0 1.19; 6.0 2.28; 9.0 3.28; 12.0 4.18; 15.0 5.0; 18.0 5.73; 21.0 6.37; 24.0 6.93; 27.0 7.41; 30.0 7.81; 33.0 8.13; 36.0 8.39; 39.0 8.58; 42.0 8.7; 45.0 8.76; 48.0 8.76; 51.0 8.7; 54.0 8.58", "at_the_highest_stress_r2SCAN": {"space_group": "I-4m2 (119)", "stresses_xx_yy_zz_yz_xz_xy_GPa_tension_positive": [3.24, 3.24, 11.8, 0.0, 0.0, 0.0], "bonds_in_the_cell_with_their_lengths_unstrained_and_here_ang": ["4 Cd–Te: 2.84 to 3.35"], "structure": {"cell_ang": [[3.277, 3.277, 0.0], [0.0, 3.277, 4.85], [3.277, 0.0, 4.85]], "atoms_ang": ["Cd 0.000 0.000 0.000", "Te 1.638 1.638 2.425"]}}, "gaps_there_on_HSE06's_mesh_eV": {"HSE06": 0.0, "r2SCAN": 0.0}, "run_times": ["r²SCAN relaxation of the crystal, in VASP (2 atoms): 207 s on 16 vCPUs (AMD EPYC).", "r²SCAN relaxations along the path, in VASP (2 atoms): 1,057 s on 16 vCPUs (AMD EPYC).", "r²SCAN single point at the peak, and a trial of moments, in VASP (2 atoms): 231 s on 16 vCPUs (AMD EPYC).", "HSE06 single point at the peak, in VASP (2 atoms): 393 s on 32 vCPUs (AMD EPYC).", "r²SCAN single point at the peak, in VASP (2 atoms): 19 s on 16 vCPUs (AMD EPYC).", "r²SCAN phonons and stiffness of the unstrained crystal, in VASP (32 atoms): 2,375 s on 32 vCPUs (AMD EPYC).", "r²SCAN phonons and stiffness of the strained crystal, in VASP, 5 runs (32 atoms): 2,007 to 4,581 s each on 32 vCPUs (AMD EPYC, Intel Xeon).", "PBEsol relaxation of the crystal, in VASP (2 atoms): 34 s on 16 vCPUs (AMD EPYC).", "PBEsol relaxations along the path, in VASP (2 atoms): 534 s on 16 vCPUs (AMD EPYC).", "RPBE relaxation of the crystal, in VASP (2 atoms): 53 s on 16 vCPUs (AMD EPYC).", "RPBE relaxations along the path, in VASP (2 atoms): 383 s on 16 vCPUs (Intel Xeon)."]}